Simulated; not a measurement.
{"series": "Wet etching by H₂O₂ with NH₃, as an oxidant, with 3 further water molecules: A bond at a corner of a ten-atom cage cut from silicon and capped with H, as on a (111) face", "what_changes": "the centre's groups", "about": "These values are gathered from the members' own records, and the series may have further members that aren't given here. A pair of members is compared in the methods that have both. The methods disagree on it if two put it in opposite orders, each by more than any stated margin, and it's otherwise too close to tell if one is within that margin. Signs are counted likewise. A percentage is null where the mean size is within the margin. Agreement between methods doesn't show that they're right.", "quantities": [{"quantity": "the free-energy barrier at 25 °C, in kJ/mol, as the largest rise from the separate reactants, their complex or an intermediate", "methods_and_checks": ["Each cluster is a free molecule, whose name gives the bond that breaks after a dash, or as atoms 1 and 2 of its SMILES, and one step's rate isn't a film's etch rate. The functionals' values are def2-TZVPD single points by PySCF 2.15.1, in SMD water unless another continuum is named, on B3LYP-D4's structures, which a learned potential proposed, and with B3LYP-D4's vibrations. Any CCSD(T) is Psi4 1.11's DLPNO, with MP2's correction to the basis limit and ωB97M-V's solvation. The separate reactants are the cluster alone, and the etchant with its waters, each at 1 mol/L but for water, which is pure. Every method's barrier is along the path whose top is the lowest found by ωB97M-V, though it may start from a minimum beside that path, and every method's highest free energy is on that same path, which needn't be the lowest by the other methods. These calculations missed their check against measurements. ωB97M-V's barriers are 13 kJ/mol (17%) off on average for molecules in water, and order 49 of 53 clearly different pairs rightly, but its differences are about as far off as the measured ones are large. Against films' etch rates it's 27 kJ/mol (30%) off for Si, Ge and their compounds, and 44 (54%) too low for metals' oxides. It orders only 24 of 35 clear pairs of films rightly, and wrongly makes nitride faster than silica in dilute HF, and Ge slower than Si in H₂O₂.", "In our oxidations by peroxides, ωB97M-V is on average 14 kJ/mol (about 12% of the barrier) above CCSD(T) at 100 highest saddles whose O–O is over 1.7 Å, by up to 49, but on average level with it at 292 shorter ones. So a barrier with a long O–O is probably too high, and its choice between two mechanisms with unlike O–O lengths is unreliable.", "The products' complex is the lowest oxidised form that was found, which may lie further steps beyond the last saddle.", "The etchant's parts start together, and the cost of bringing them together from a dilute bath is left out."], "members": [{"member": "SiH–Si at a corner of a ten-atom cage cut from silicon and capped with H, as on a (111) face", "note": "Oxidation in several steps. Its zero leaves out the coming together of NH₃ and H₂O₂ from a dilute bath, whose free energy is +3 kJ/mol by ωB97M-V at 1 mol/L, from three waters round each.", "ωB97M-V": 74.8, "PBE0-D3(BJ)": 67.9, "r²SCAN-D4": 57.2, "LC-ωPBE-D3(BJ)": 95.8, "ωB97M-V in C-PCM": 80.5}, {"member": "Si(OH)–Si at a corner of a ten-atom cage cut from silicon and capped with H, as on a (111) face", "note": "Oxidation in several steps. Its zero leaves out the coming together of NH₃ and H₂O₂ from a dilute bath, whose free energy is +3 kJ/mol by ωB97M-V at 1 mol/L, from three waters round each. Its record lists a doubt.", "ωB97M-V": 59.3, "LC-ωPBE-D3(BJ)": 80.9, "ωB97M-V in C-PCM": 62.9}, {"member": "SiF–Si at a corner of a ten-atom cage cut from silicon and capped with H, as on a (111) face", "note": "Oxidation in several steps. Its zero leaves out the coming together of NH₃ and H₂O₂ from a dilute bath, whose free energy is +3 kJ/mol by ωB97M-V at 1 mol/L, from three waters round each.", "ωB97M-V": 40.9, "PBE0-D3(BJ)": 39.1, "r²SCAN-D4": 34.3, "LC-ωPBE-D3(BJ)": 55.4, "ωB97M-V in C-PCM": 49.7}]}, {"quantity": "the path's highest free energy above the separate reactants at 25 °C, in kJ/mol", "methods_and_checks": ["Each cluster is a free molecule, whose name gives the bond that breaks after a dash, or as atoms 1 and 2 of its SMILES, and one step's rate isn't a film's etch rate. The functionals' values are def2-TZVPD single points by PySCF 2.15.1, in SMD water unless another continuum is named, on B3LYP-D4's structures, which a learned potential proposed, and with B3LYP-D4's vibrations. Any CCSD(T) is Psi4 1.11's DLPNO, with MP2's correction to the basis limit and ωB97M-V's solvation. The separate reactants are the cluster alone, and the etchant with its waters, each at 1 mol/L but for water, which is pure. Every method's barrier is along the path whose top is the lowest found by ωB97M-V, though it may start from a minimum beside that path, and every method's highest free energy is on that same path, which needn't be the lowest by the other methods. These calculations missed their check against measurements. ωB97M-V's barriers are 13 kJ/mol (17%) off on average for molecules in water, and order 49 of 53 clearly different pairs rightly, but its differences are about as far off as the measured ones are large. Against films' etch rates it's 27 kJ/mol (30%) off for Si, Ge and their compounds, and 44 (54%) too low for metals' oxides. It orders only 24 of 35 clear pairs of films rightly, and wrongly makes nitride faster than silica in dilute HF, and Ge slower than Si in H₂O₂.", "In our oxidations by peroxides, ωB97M-V is on average 14 kJ/mol (about 12% of the barrier) above CCSD(T) at 100 highest saddles whose O–O is over 1.7 Å, by up to 49, but on average level with it at 292 shorter ones. So a barrier with a long O–O is probably too high, and its choice between two mechanisms with unlike O–O lengths is unreliable.", "The products' complex is the lowest oxidised form that was found, which may lie further steps beyond the last saddle.", "The etchant's parts start together, and the cost of bringing them together from a dilute bath is left out."], "members": [{"member": "SiH–Si at a corner of a ten-atom cage cut from silicon and capped with H, as on a (111) face", "ωB97M-V": 74.8, "PBE0-D3(BJ)": 67.9, "r²SCAN-D4": 57.2, "LC-ωPBE-D3(BJ)": 95.8, "ωB97M-V in C-PCM": 80.5}, {"member": "Si(OH)–Si at a corner of a ten-atom cage cut from silicon and capped with H, as on a (111) face", "ωB97M-V": 59.3, "LC-ωPBE-D3(BJ)": 80.9, "ωB97M-V in C-PCM": 62.9}, {"member": "SiF–Si at a corner of a ten-atom cage cut from silicon and capped with H, as on a (111) face", "ωB97M-V": 40.9, "PBE0-D3(BJ)": 39.1, "r²SCAN-D4": 34.3, "LC-ωPBE-D3(BJ)": 55.4, "ωB97M-V in C-PCM": 49.7}]}]}